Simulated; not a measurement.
{"series": "Ordered monolayers: R = 11-aminoundecyl; bare TiN(100); 3.20 molecules per nm²", "what_changes": "the head", "about": "These values are gathered from the members' own records, and the series may have further members that aren't given here. A pair of members is compared in the methods that have both. The methods disagree on it if two put it in opposite orders, each by more than any stated margin, and it's otherwise too close to tell if one is within that margin. Signs are counted likewise. A percentage is null where the mean size is within the margin. Agreement between methods doesn't show that they're right.", "quantities": [{"quantity": "the energy of the equation, per molecule, in eV", "methods_and_checks": ["Plane-wave PAW DFT in VASP 6.6.1, at 0 K with no vibrations. rev-vdW-DF2 relaxed the structures, and r²SCAN+rVV10, optB88-vdW and BEEF-vdW are single points on those. These calculations missed our marks against measured monolayers, as their changes of work function are off by 69 to 87%, mostly too negative, and their energies are unchecked. A second, harder search of 55 random layers found a packing over 0.1 eV lower for 3 of them, by up to 0.3 eV (16%). It moved their changes of work function, which depend strongly on the packing, by about 0.14 eV (12%) on average, and by up to 1.6 eV."], "members": [{"member": "R–COOH → RCOO* + ½ H₂", "rev-vdW-DF2": -3.16, "r²SCAN+rVV10": -3.44, "optB88-vdW": -3.71, "BEEF-vdW": -2.83}, {"member": "R–PO(OH)₂ → RPO₃H* + ½ H₂", "rev-vdW-DF2": -3.91, "r²SCAN+rVV10": -4.27, "optB88-vdW": -4.49, "BEEF-vdW": -3.34}, {"member": "R–SH → RS* + ½ H₂", "rev-vdW-DF2": -2.13, "r²SCAN+rVV10": -2.31, "optB88-vdW": -2.6, "BEEF-vdW": -1.64}], "agreement": {"margin": 0.1, "all methods": {"on_each_member's_sign": {"agree": 3, "disagree": 0}, "on_each_pair's_order": {"agree": 3, "disagree": 0}}, "r²SCAN+rVV10 against rev-vdW-DF2": {"on_each_member's_sign": {"agree": 3, "disagree": 0}, "on_each_pair's_order": {"agree": 3, "disagree": 0}, "mean_difference": -0.273, "mean_absolute_difference_as_percent_of_the_mean_size": 8.9, "mean_absolute_difference_in_changes_between_members_as_percent_of_their_mean_size": 10.1}, "optB88-vdW against rev-vdW-DF2": {"on_each_member's_sign": {"agree": 3, "disagree": 0}, "on_each_pair's_order": {"agree": 3, "disagree": 0}, "mean_difference": -0.533, "mean_absolute_difference_as_percent_of_the_mean_size": 17.4, "mean_absolute_difference_in_changes_between_members_as_percent_of_their_mean_size": 6.2}, "BEEF-vdW against rev-vdW-DF2": {"on_each_member's_sign": {"agree": 3, "disagree": 0}, "on_each_pair's_order": {"agree": 3, "disagree": 0}, "mean_difference": 0.463, "mean_absolute_difference_as_percent_of_the_mean_size": 15.1, "mean_absolute_difference_in_changes_between_members_as_percent_of_their_mean_size": 13.5}}}, {"quantity": "the change of work function, in eV", "methods_and_checks": ["Plane-wave PAW DFT in VASP 6.6.1, at 0 K with no vibrations. rev-vdW-DF2 relaxed the structures, and r²SCAN+rVV10, optB88-vdW and BEEF-vdW are single points on those. These calculations missed our marks against measured monolayers, as their changes of work function are off by 69 to 87%, mostly too negative, and their energies are unchecked. A second, harder search of 55 random layers found a packing over 0.1 eV lower for 3 of them, by up to 0.3 eV (16%). It moved their changes of work function, which depend strongly on the packing, by about 0.14 eV (12%) on average, and by up to 1.6 eV."], "members": [{"member": "R–COOH → RCOO* + ½ H₂", "rev-vdW-DF2": 0.31, "r²SCAN+rVV10": 0.41, "optB88-vdW": 0.35, "BEEF-vdW": 0.44}, {"member": "R–PO(OH)₂ → RPO₃H* + ½ H₂", "rev-vdW-DF2": -0.36, "r²SCAN+rVV10": -0.24, "optB88-vdW": -0.32, "BEEF-vdW": -0.22}, {"member": "R–SH → RS* + ½ H₂", "rev-vdW-DF2": -0.15, "r²SCAN+rVV10": 0.02, "optB88-vdW": -0.11, "BEEF-vdW": 0.01}], "agreement": {"margin": 0.3, "all methods": {"on_each_member's_sign": {"agree": 1, "disagree": 0, "too_close_to_tell": 2}, "on_each_pair's_order": {"agree": 2, "disagree": 0, "too_close_to_tell": 1}}, "r²SCAN+rVV10 against rev-vdW-DF2": {"on_each_member's_sign": {"agree": 1, "disagree": 0, "too_close_to_tell": 2}, "on_each_pair's_order": {"agree": 2, "disagree": 0, "too_close_to_tell": 1}, "mean_difference": 0.13, "mean_absolute_difference_as_percent_of_the_mean_size": null, "mean_absolute_difference_in_changes_between_members_as_percent_of_their_mean_size": 10.4}, "optB88-vdW against rev-vdW-DF2": {"on_each_member's_sign": {"agree": 2, "disagree": 0, "too_close_to_tell": 1}, "on_each_pair's_order": {"agree": 2, "disagree": 0, "too_close_to_tell": 1}, "mean_difference": 0.04, "mean_absolute_difference_as_percent_of_the_mean_size": null, "mean_absolute_difference_in_changes_between_members_as_percent_of_their_mean_size": 0.0}, "BEEF-vdW against rev-vdW-DF2": {"on_each_member's_sign": {"agree": 1, "disagree": 0, "too_close_to_tell": 2}, "on_each_pair's_order": {"agree": 2, "disagree": 0, "too_close_to_tell": 1}, "mean_difference": 0.143, "mean_absolute_difference_as_percent_of_the_mean_size": null, "mean_absolute_difference_in_changes_between_members_as_percent_of_their_mean_size": 4.5}}}]}